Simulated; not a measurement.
{"title": "A molecule breaks one of a surface atom's bonds (the etchant: H₂O; the proton's relay: a group of the surface; the surface: amorphous Si₃N₄ with 4.3 NH₂ and 4.3 NH per nm²; the site: 2; the bond: to *N (a back bond); the atom's end groups: (OH)₂; the atom's bonds to the solid: 2; the earlier steps: 1 × H₂O)", "sort": "a molecule breaks one of a surface atom's bonds", "series": [{"series": "A molecule breaks one of a surface atom's bonds (the etchant: H₂O; the surface: amorphous Si₃N₄ with 4.3 NH₂ and 4.3 NH per nm²; the site: 2; the bond: to *N (a back bond); the atom's end groups: (OH)₂; the atom's bonds to the solid: 2; the earlier steps: 1 × H₂O)", "what_changes": "the proton's relay", "here": "a group of the surface"}, {"series": "A molecule breaks one of a surface atom's bonds (the etchant: H₂O; the proton's relay: a group of the surface; the atom's end groups: (OH)₂; the atom's bonds to the solid: 2; the earlier steps: 1 × H₂O; the kind of bond: one to the solid)", "what_changes": "the surface and its site, and where an atom has unlike bonds the one that breaks", "here": "amorphous Si₃N₄ with 4.3 NH₂ and 4.3 NH per nm²; site 2; (*N)₂Si(OH)₂; bond to *N (a back bond)"}, {"series": "A molecule breaks one of a surface atom's bonds (the etchant: H₂O; the proton's relay: a group of the surface; the surface: amorphous Si₃N₄ with 4.3 NH₂ and 4.3 NH per nm²; the site: 2; the atom's end groups at first: (OH); the kind of bond: one to the solid; the earlier steps' gas: H₂O)", "what_changes": "the number of earlier steps on that atom, and where an atom has unlike bonds the one that breaks", "here": "1, (*N)₂Si(OH)₂, bond to *N (a back bond)"}], "method": "The structures were to be converged with r²SCAN+rVV10 on a slab, in VASP 6.6.1, after any search for them with a learned potential.", "no_result": "The step wasn't searched, since the product of the earlier step (*N)₂(*NH)Si(OH) + H₂O(g) → (*N)₂Si(OH)₂···*NH₂ rearranged as it relaxed. ", "run_times": ["relaxations with the learned potential PET-MAD and D3(BJ) (104 atoms): 99 s on 8 vCPUs (AMD EPYC).", "r²SCAN+rVV10 relaxation in VASP, with the learned potential PET-MAD choosing the steps, 6 runs (104 to 107 atoms): 187 to 306 s each on 32 vCPUs (AMD EPYC).", "r²SCAN+rVV10 single point in VASP, after a rough start in RPBE, 6 runs (104 to 107 atoms): 173 to 243 s each on 32 vCPUs (AMD EPYC).", "search for the lowest product with the learned potential PET-MAD and D3(BJ), 3 runs (107 atoms): 233 to 901 s each on 16 vCPUs (AMD EPYC, Intel Xeon).", "r²SCAN+rVV10 relaxation of a molecule in VASP, with the learned potential PET-MAD choosing the steps (3 atoms): 79 s on 8 vCPUs (AMD EPYC).", "r²SCAN+rVV10 single point of a molecule in VASP, after a rough start in RPBE (3 atoms): 91 s on 8 vCPUs (AMD EPYC)."]}